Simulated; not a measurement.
{"formula": "Fr2ReI6", "space_group": "Fm-3m", "property": "a calculation that gave no result", "of": {"calculation": "magnetocrystalline anisotropy", "settings": {"functional": "r2SCAN", "self-consistent": false}}, "method": {"name": "magnetocrystalline anisotropy, for the crystal as relaxed in r²SCAN+rVV10", "program": "dft"}, "notes": ["The remaining notes are on the crystal's structure and ground state.", "Nearly all the compounds of Fr from which the hull is built are copies of like elements' compounds, so a missing competing phase is likelier than usual.", "Without a U, the gap in r²SCAN+rVV10 of a compound with moments on an open d shell can be several times too narrow.", "With spin–orbit coupling a gap in r²SCAN+rVV10 is usually too narrow, so it needn't be nearer the real one than the gap without.", "The magnetic orders were compared without spin–orbit coupling, which is strong on Re, and can change which is lowest.", "r²SCAN+rVV10 can choose the wrong magnetic order, or give one to a crystal that really has none."], "caution": "The crystal's structure or ground state is in some doubt; see the notes after the results.", "structure": {"cell": {"a": 11.486}, "sites": [["Fr", "8c", 0.25, 0.25, 0.25], ["Re", "4a", 0, 0, 0], ["I", "24e", 0.2385, 0, 0]], "relaxed_in": "r²SCAN+rVV10", "starting_structure": "a guess, made by putting other elements into another crystal's structure, with its cell estimated from like compounds, by learned potentials and a fit to DFT's volumes"}, "ground_state": {"method": "r²SCAN+rVV10", "program": "dft", "energy_above_hull_meV_per_atom": 0, "magnetic_order": "antiferromagnetic"}, "notes_on_the_results": {"notes": ["The anisotropy is not settled, since spin–orbit coupling cants the spins or mixes the levels too strongly for second variation to hold. Second variation gives K = 0.0175 MJ/m³, which isn't given as a value. Spin–orbit coupling is added to the collinear state by second variation. In r²SCAN the spin moments within atomic spheres are Re ±2.13 μB. Without spin–orbit coupling, and on a rough k-mesh, the gap is about 1.5 eV. The finest k-mesh has 144 points, with 395 empty bands and a smearing of 0.05 eV.", "The remaining notes are on the crystal's structure and ground state.", "The ground state's band edges weren't searched for again with spin–orbit coupling, so its gap with that may be too wide."]}, "run_times": {"this_calculation": ["r²SCAN single point with force-theorem magnetic anisotropy, 2 runs (18 atoms, 18 k-points, spin-polarised): 73 s and 8.1 min (144-point k-mesh for the non-self-consistent bands) on 16 vCPUs.", "pymatgen, Ewald sums of magnetic dipoles: 2 s on 4 vCPUs (AMD EPYC).", "Together these used 2.5 vCPU-hours."]}}